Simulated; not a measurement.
{"formula": "Sr6ZnNb2O12", "space_group": "C2/m", "property": "effective masses", "method": {"name": "r²SCAN without spin–orbit coupling or phonons, as the bare bands' conductivity masses, averaged over each edge's carriers at 300 K", "program": "The DFT code and BoltzTraP2 26.3.1", "known_error": "We have no test on bands as narrow as its holes', whose masses depend strongly on the functional, and whose real carriers often hop as small polarons, while in our tests the electrons' masses of 12 semiconductors were 8% off HSE06's."}, "notes": ["A carrier's mass is the harmonic mean over directions.", "The distance to the next band is the least at one k-point, among the states within 0.1 eV of the edge.", "Values are capped at 50 mₑ. A heavier mass is only rough, and the interpolation's noise can make it far too light.", "The calculated cell is nearly 3 copies of a smaller one. That folds the bands, so the next band can be the same one, brought from another wavevector.", "The remaining notes are on the crystal's structure and ground state.", "The gap in r²SCAN is typically 20 to 30% too narrow, by our tests."], "structure": {"cell": {"a": 16.893, "b": 5.642, "c": 6.949, "beta": 113.91}, "sites": [["Sr", "4i", 0.1093, 0, 0.7089], ["Sr", "4i", 0.2039, 0, 0.2942], ["Sr", "4i", 0.4505, 0, 0.7092], ["Zn", "2a", 0, 0, 0], ["Nb", "4i", 0.3358, 0, 0.0017], ["O", "4e", 0.25, 0.25, 0], ["O", "4i", 0.0574, 0, 0.3376], ["O", "4i", 0.2807, 0, 0.6826], ["O", "4i", 0.3864, 0, 0.317], ["O", "8j", 0.086, 0.2566, 0.0009]], "relaxed_in": "r²SCAN", "starting_structure": "a guess, made by putting other elements into another crystal's structure, and relaxing or resizing it with learned potentials"}, "values": {"electron_mass_mₑ": 1.1, "electron_masses_by_direction_mₑ": {"along b": 0.59, "along a": 0.97, "normal to the ab plane": "over 50"}, "electron_density_of_states_mass_mₑ": 2.7, "effective_density_of_conduction_states_at_300_K_per_cm3": 1.1e+20, "distance_to_the_next_conduction_band_eV": 0.32, "hole_mass_mₑ": 3.1, "hole_masses_by_direction_mₑ": {"along b": 2.5, "at 21° from [10−1]": 2.8, "at 27° from [101]": 5.0}, "hole_density_of_states_mass_mₑ": 3.0, "effective_density_of_valence_states_at_300_K_per_cm3": 1.3e+20, "distance_to_the_next_valence_band_eV": 0.49}, "ground_state": {"method": "r²SCAN", "program": "dft", "energy_above_hull_meV_per_atom": 0, "magnetic_order": "none"}, "notes_on_the_results": {"notes": ["Electrons: 0.59 mₑ along b, 0.97 along a and 480 normal to the ab plane, with a harmonic mean of 1.10. Their density-of-states mass, with all bands and valleys, is 2.75 mₑ. At the edge's own wavevector, the next band lies 0.42 eV higher. Among the states within 0.1 eV of the edge, that vertical distance falls to about 0.32 eV."]}, "run_times": {"this_property": ["r²SCAN single point with band energies, 5 runs (21 atoms, 32 k-points): from 11 s (bands at 58 k-points) to 41 s (bands at 320 k-points) on 16 vCPUs (AMD EPYC), summing to 2.2 min.", "r²SCAN single point with band energies (21 atoms, 32 k-points, bands at 1 k-point): 13 s on 4 vCPUs (AMD EPYC).", "BoltzTraP2, band interpolation and Boltzmann transport (21 atoms, 4 bands, 570 irreducible k-points): 7 s on 4 vCPUs (AMD EPYC).", "Together these used 36 vCPU-minutes."]}}